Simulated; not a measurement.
{"subject": "Diffusion of Cu along the (20-21)[1-210] symmetric tilt boundary of Ru (hcp)", "series": ["Solutes and the host's own atoms diffusing along the (20-21)[1-210] symmetric tilt boundary of Ru (hcp), in which the moving element changes", "Diffusion of Cu along grain boundaries of Ru (hcp), in which the boundary changes", "Diffusion of Cu along the (20-21)[1-210] symmetric tilt boundary of metals, in which the host changes"], "method": "Plane-wave PAW r²SCAN, at a cutoff of 450 eV, with no spin–orbit coupling, zero-point energy, tunnelling or entropy. The periodic cell has 132 sites and one defect, 8.1 Å from its images. Its size is fixed, as are the atoms at its second boundary, 12.5 Å away. The perfect crystal's cell has 96 sites, and meshes that are about as dense. A learned potential proposed the defect's forms and the hops between them, some of several atoms at once, within about 4.5 Å of the boundary. An optimiser of ours then relaxed on r²SCAN's forces the forms that might be lowest, and the forms and saddles of the lowest routes, aiming at 0.03 eV/Å, on 5 k-points and with a Gaussian smearing of 0.25 eV. Those runs had no spin. It passed by those of the host's hops that the potential, corrected by the case's DFT results, put about 0.3 eV or more under their route's top. Hops in which atoms pass from site to site in a ring round the cell were left out. Each relaxed hop was traced from end to end, in steps that move no atom by more than about 1 Å, so a short one may have no points but its ends and its top. No frequencies were calculated. Each energy is a single point on 33 k-points, with a search for lower electronic states, extrapolated from a smearing of 0.15 eV. There the program solves a few k-points and interpolates to the rest, and the search's trials take a coarser mesh. The other methods are such single points on r²SCAN's deciding structures, on 33 k-points, scaled to their own volume of Ru: PBEsol (360 eV, lengths × 0.9954) and RPBE (360 eV, lengths × 1.0116). Lengths, charges and moments are r²SCAN's. A route is a chain of hops that carries Cu on without end, at least partly along the named direction, and its migration barrier is its highest point over that defect's lowest form. A guest and its vacancy or extra atom travel together, within about half the cell's width, so routes on which they part are left out. Each activation energy counts from the lowest state in its own cell, so where the boundary binds the mover it can have a higher one than the crystal and still carry more. An activation energy adds the cost of forming that defect from the lowest state of Cu in the same cell, with the host's atoms taken from or given to the perfect crystal.", "known_errors": "In random cases without a gap, a second search, twice as hard and on another potential, changed the easiest direction's value by 0.03 eV on average (2% of the mean value), and by over 0.1 eV in 4 of 32, and the other direction's by 0.02 eV on average (1% of the mean value), and by over 0.1 eV in 3 of 32. In tests, mostly of metals' grain boundaries, a new search in a cell of about twice the area changed the easiest direction's value by 0.15 eV on average (8% of the mean value), and by over 0.1 eV in 7 of 12, and the other direction's by 0.13 eV on average (6% of the mean value), and by over 0.1 eV in 3 of 11. One ordered boundary or interface at 0 K isn't a real one, which is more disordered and has many routes.", "lab_check": "This sort missed its lab check, of activation energies in metals. Differences between guests in one metal were off by 0.41 eV, or 148% of their measured size. Differences between metals' self-diffusion were off by 0.50 eV, or 54% of their measured size. Most guests' measurements are of the triple product, which includes segregation, and were compared with the route's top over the guest in the perfect crystal. The median of three of our higher-energy boundaries stood for a polycrystal. Each was taken in its easiest direction, though a real polycrystal needs the harder ones too.", "clean_boundary": {"method": "r²SCAN", "crystal": "hcp", "disorientation_deg": 30.73, "energy_J_m2": 1.03, "excess_volume_A": 0.12, "work_of_separation_J_m2": 5.5, "roomiest_hole_radius_A": 2.03, "roomiest_hole_radius_in_the_bulk_A": 1.89, "repeat_in_coincidence_cells": 1, "found_by": "A search of 1,447 trials on interatomic potentials, ranked by the learned PET-MAD, varied the grains' slide, the boundary's number of atoms and its repeat, at the crystal's composition. r²SCAN relaxed the lowest candidates, and this is the lowest of those that ended soundly, or the simplest that ties with it."}, "in_the_perfect_crystal": [{"defect": "Cu on a site", "searched": {"PET-MAD": {"starts": 5, "forms": 1}, "r²SCAN": {"forms": 1}}, "forms": [{"form": "A", "Cu": {"neighbours_A": {"Ru": [2.65, 2.65, 2.65, 2.65, 2.65, 2.65, 2.71, 2.71, 2.71, 2.71, 2.71, 2.71]}, "next_atom_beyond_those_A": 3.78, "Voronoi_volume_A3": 13.6, "from_the_nearest_Ru_site_A": 0.0, "Bader_charge_e": 0.07}, "over_the_lowest_form_eV": {"r²SCAN": 0.0}}], "lowest_form_over_the_lowest_state_of_Cu_here_eV": {"r²SCAN": 0.0, "PBEsol": 0.0, "RPBE": 0.0}}, {"defect": "Cu in place of Ru, with one Ru vacancy", "searched": {"PET-MAD": {"starts": 40, "forms": 9, "paths": 29}, "r²SCAN": {"forms": 6, "paths": 2, "further_tops_looked_at": 2}}, "forms": [{"form": "A", "Cu": {"neighbours_A": {"Ru": [2.62, 2.62, 2.65, 2.67, 2.67, 2.67, 2.67, 2.7, 2.7, 2.72, 2.72]}, "next_atom_beyond_those_A": 3.76, "Voronoi_volume_A3": 14.6, "from_the_nearest_Ru_site_A": 0.03, "Bader_charge_e": 0.06}, "emptiest_Ru_site_before_it_was_emptied": {"neighbours_A": {"Ru": [2.64, 2.64, 2.64, 2.64, 2.64, 2.64, 2.7, 2.7, 2.7, 2.7, 2.7, 2.7]}, "next_atom_beyond_those_A": 3.78, "Voronoi_volume_A3": 13.5}, "nearest_atom_to_that_site_now_A": 2.61, "Cu_to_that_A": 2.62, "over_the_lowest_form_eV": {"r²SCAN": 0.0}}, {"form": "B", "Cu": {"neighbours_A": {"Ru": [2.64, 2.64, 2.64, 2.64, 2.65, 2.65, 2.69, 2.7, 2.71, 2.72, 2.76]}, "next_atom_beyond_those_A": 3.75, "Voronoi_volume_A3": 14.6, "from_the_nearest_Ru_site_A": 0.02, "Bader_charge_e": 0.05}, "emptiest_Ru_site_before_it_was_emptied": {"neighbours_A": {"Ru": [2.64, 2.64, 2.64, 2.64, 2.64, 2.64, 2.7, 2.7, 2.7, 2.7, 2.7, 2.7]}, "next_atom_beyond_those_A": 3.78, "Voronoi_volume_A3": 13.5}, "nearest_atom_to_that_site_now_A": 2.61, "Cu_to_that_A": 2.69, "over_the_lowest_form_eV": {"r²SCAN": 0.03}}], "lowest_form_over_the_lowest_state_of_Cu_here_eV": {"r²SCAN": 2.62, "PBEsol": 2.83, "RPBE": 2.45}, "main_hops": [{"hop": 1, "between_forms": ["A", "A"], "atoms_that_move_A": [["Cu", 2.59]], "Cu_at_the_top": {"neighbours_A": {"Ru": [2.42, 2.42, 2.42, 2.42]}, "next_atom_beyond_those_A": 2.97, "Voronoi_volume_A3": 17.1, "Bader_charge_e": 0.15}, "top_over_its_two_ends_eV": {"r²SCAN": [1.29, 1.29]}, "top_over_the_lowest_form_eV": {"r²SCAN": 1.29}}, {"hop": 2, "between_forms": ["A", "B"], "atoms_that_move_A": [["Ru", 2.6]], "Ru_at_the_top": {"neighbours_A": {"Ru": [2.42, 2.45, 2.46], "Cu": [2.48]}, "next_atom_beyond_those_A": 2.92, "Voronoi_volume_A3": 17.2, "Bader_charge_e": 0.05}, "top_over_its_two_ends_eV": {"r²SCAN": [2.12, 2.09]}, "top_over_the_lowest_form_eV": {"r²SCAN": 2.12}}], "lowest_route_in_any_direction": {"hops_in_a_repeat": 6, "repeat_A": 4.26, "highest_hop": 2, "migration_barrier_eV": {"r²SCAN": 2.12, "PBEsol": 2.18, "RPBE": 1.98}}}, {"defect": "Cu as an interstitial, or on a site beside an interstitial Ru atom", "not_calculated": "The learned potential put this defect's forms, and any routes that it found, over 1 eV above another's."}], "at_the_boundary": [{"defect": "Cu on a site", "searched": {"PET-MAD": {"starts": 25, "forms": 9}, "r²SCAN": {"forms": 4}}, "forms": [{"form": "A", "Cu": {"height_A": 0.0, "neighbours_A": {"Ru": [2.68, 2.68, 2.69, 2.69, 2.73, 2.73, 2.77, 2.77, 2.81, 2.81, 2.81, 2.81]}, "next_atom_beyond_those_A": 3.82, "Voronoi_volume_A3": 14.9, "from_the_nearest_Ru_site_A": 0.04, "Bader_charge_e": 0.08}, "over_the_lowest_form_eV": {"r²SCAN": 0.0}}], "lowest_form_over_the_lowest_state_of_Cu_here_eV": {"r²SCAN": 0.0, "PBEsol": 0.0, "RPBE": 0.0}}, {"defect": "Cu in place of Ru, with one Ru vacancy", "searched": {"PET-MAD": {"starts": 198, "forms": 176, "paths": 275}, "r²SCAN": {"forms": 27, "paths": 13, "further_tops_looked_at": 13}}, "forms": [{"form": "A", "Cu": {"height_A": 0.02, "neighbours_A": {"Ru": [2.67, 2.71, 2.71, 2.72, 2.72, 2.74, 2.74, 2.76, 2.76, 2.77, 2.79]}, "next_atom_beyond_those_A": 3.79, "Voronoi_volume_A3": 15.4, "from_the_nearest_Ru_site_A": 0.06, "Bader_charge_e": 0.05}, "emptiest_Ru_site_before_it_was_emptied": {"height_A": 1.18, "neighbours_A": {"Ru": [2.35, 2.59, 2.59, 2.62, 2.62, 2.66, 2.66, 2.7, 2.7, 2.73]}, "next_atom_beyond_those_A": 3.58, "Voronoi_volume_A3": 13.9}, "nearest_atom_to_that_site_now_A": 2.05, "Cu_to_that_A": 2.67, "over_the_lowest_form_eV": {"r²SCAN": 0.0}}, {"form": "B", "Cu": {"height_A": 0.01, "neighbours_A": {"Ru": [2.67, 2.67, 2.68, 2.69, 2.72, 2.73, 2.77, 2.77, 2.78, 2.78, 2.8, 2.81]}, "next_atom_beyond_those_A": 3.79, "Voronoi_volume_A3": 14.7, "from_the_nearest_Ru_site_A": 0.04, "Bader_charge_e": 0.08}, "emptiest_Ru_site_before_it_was_emptied": {"height_A": 1.18, "neighbours_A": {"Ru": [2.35, 2.59, 2.59, 2.62, 2.62, 2.66, 2.66, 2.7, 2.7, 2.73]}, "next_atom_beyond_those_A": 3.58, "Voronoi_volume_A3": 13.9}, "nearest_atom_to_that_site_now_A": 2.14, "Cu_to_that_A": 3.81, "over_the_lowest_form_eV": {"r²SCAN": 0.03}}, {"form": "C", "Cu": {"height_A": 0.91, "neighbours_A": {"Ru": [2.62, 2.63, 2.68, 2.71, 2.71, 2.73, 2.73, 2.84, 2.85]}, "next_atom_beyond_those_A": 3.39, "Voronoi_volume_A3": 17.5, "from_the_nearest_Ru_site_A": 0.27, "Bader_charge_e": 0.12}, "emptiest_Ru_site_before_it_was_emptied": {"height_A": 1.18, "neighbours_A": {"Ru": [2.35, 2.59, 2.59, 2.62, 2.62, 2.66, 2.66, 2.7, 2.7, 2.73]}, "next_atom_beyond_those_A": 3.58, "Voronoi_volume_A3": 13.9}, "nearest_atom_to_that_site_now_A": 2.09, "Cu_to_that_A": 2.09, "over_the_lowest_form_eV": {"r²SCAN": 0.05}}, {"form": "D", "Cu": {"height_A": 1.25, "neighbours_A": {"Ru": [2.4, 2.56, 2.57, 2.58, 2.59, 2.6, 2.6, 2.68, 2.74, 2.76]}, "next_atom_beyond_those_A": 3.6, "Voronoi_volume_A3": 13.6, "from_the_nearest_Ru_site_A": 0.08, "Bader_charge_e": -0.0}, "emptiest_Ru_site_before_it_was_emptied": {"height_A": 1.18, "neighbours_A": {"Ru": [2.35, 2.59, 2.59, 2.62, 2.62, 2.66, 2.66, 2.7, 2.7, 2.73]}, "next_atom_beyond_those_A": 3.58, "Voronoi_volume_A3": 13.9}, "nearest_atom_to_that_site_now_A": 2.12, "Cu_to_that_A": 3.64, "over_the_lowest_form_eV": {"r²SCAN": 0.21}}, {"form": "E", "Cu": {"height_A": 0.01, "neighbours_A": {"Ru": [2.67, 2.68, 2.68, 2.71, 2.72, 2.72, 2.75, 2.76, 2.76, 2.81, 2.81]}, "next_atom_beyond_those_A": 3.81, "Voronoi_volume_A3": 15.5, "from_the_nearest_Ru_site_A": 0.05, "Bader_charge_e": 0.06}, "emptiest_Ru_site_before_it_was_emptied": {"height_A": 2.2, "neighbours_A": {"Ru": [2.63, 2.63, 2.64, 2.64, 2.64, 2.66, 2.66, 2.7, 2.7, 2.72, 2.72, 2.75]}, "next_atom_beyond_those_A": 3.77, "Voronoi_volume_A3": 13.5}, "nearest_atom_to_that_site_now_A": 2.58, "Cu_to_that_A": 2.77, "over_the_lowest_form_eV": {"r²SCAN": 0.58}}, {"form": "F", "Cu": {"height_A": 2.21, "neighbours_A": {"Ru": [2.61, 2.61, 2.64, 2.67, 2.67, 2.68, 2.68, 2.71, 2.71, 2.73, 2.73]}, "next_atom_beyond_those_A": 3.73, "Voronoi_volume_A3": 14.7, "from_the_nearest_Ru_site_A": 0.04, "Bader_charge_e": 0.04}, "emptiest_Ru_site_before_it_was_emptied": {"height_A": 0.0, "neighbours_A": {"Ru": [2.64, 2.64, 2.7, 2.7, 2.73, 2.73, 2.75, 2.75, 2.79, 2.79, 2.79, 2.79]}, "next_atom_beyond_those_A": 3.84, "Voronoi_volume_A3": 14.7}, "nearest_atom_to_that_site_now_A": 2.64, "Cu_to_that_A": 2.73, "over_the_lowest_form_eV": {"r²SCAN": 0.63}}, {"form": "G", "Cu": {"height_A": 1.32, "neighbours_A": {"Ru": [2.62, 2.63, 2.63, 2.63, 2.64, 2.64, 2.7, 2.7, 2.7, 2.71]}, "next_atom_beyond_those_A": 3.62, "Voronoi_volume_A3": 15.0, "from_the_nearest_Ru_site_A": 0.04, "Bader_charge_e": 0.04}, "emptiest_Ru_site_before_it_was_emptied": {"height_A": 2.2, "neighbours_A": {"Ru": [2.63, 2.63, 2.64, 2.64, 2.64, 2.66, 2.66, 2.7, 2.7, 2.72, 2.72, 2.75]}, "next_atom_beyond_those_A": 3.77, "Voronoi_volume_A3": 13.5}, "nearest_atom_to_that_site_now_A": 2.58, "Cu_to_that_A": 2.6, "over_the_lowest_form_eV": {"r²SCAN": 0.69}}, {"form": "H", "Cu": {"height_A": 1.37, "neighbours_A": {"Ru": [2.63, 2.64, 2.64, 2.65, 2.65, 2.66, 2.66, 2.67, 2.67, 2.72]}, "next_atom_beyond_those_A": 3.67, "Voronoi_volume_A3": 15.1, "from_the_nearest_Ru_site_A": 0.05, "Bader_charge_e": 0.04}, "emptiest_Ru_site_before_it_was_emptied": {"height_A": 3.52, "neighbours_A": {"Ru": [2.64, 2.64, 2.64, 2.65, 2.65, 2.66, 2.66, 2.66, 2.7, 2.7, 2.73, 2.73]}, "next_atom_beyond_those_A": 3.72, "Voronoi_volume_A3": 13.5}, "nearest_atom_to_that_site_now_A": 2.58, "Cu_to_that_A": 2.61, "over_the_lowest_form_eV": {"r²SCAN": 0.96}}], "lowest_form_over_the_lowest_state_of_Cu_here_eV": {"r²SCAN": 1.84, "PBEsol": 1.94, "RPBE": 1.69}, "main_hops": [{"hop": 1, "between_forms": ["C", "D"], "atoms_that_move_A": [["Ru", 2.71], ["Cu", 2.16]], "Cu_at_the_top": {"height_A": 1.04, "neighbours_A": {"Ru": [2.56, 2.6, 2.62, 2.63, 2.66, 2.67, 2.69, 2.71, 2.76, 2.85]}, "next_atom_beyond_those_A": 3.48, "Voronoi_volume_A3": 15.3, "Bader_charge_e": 0.07}, "top_over_its_two_ends_eV": {"r²SCAN": [1.22, 1.05]}, "top_over_the_lowest_form_eV": {"r²SCAN": 1.26}}, {"hop": 2, "between_forms": ["E", "F"], "atoms_that_move_A": [["Cu", 2.75]], "Cu_at_the_top": {"height_A": 1.2, "neighbours_A": {"Ru": [2.41, 2.41, 2.44, 2.44]}, "next_atom_beyond_those_A": 3.0, "Voronoi_volume_A3": 17.7, "Bader_charge_e": 0.12}, "top_over_its_two_ends_eV": {"r²SCAN": [1.34, 1.29]}, "top_over_the_lowest_form_eV": {"r²SCAN": 1.92}}, {"hop": 3, "between_forms": ["one that isn't listed", "one that isn't listed"], "atoms_that_move_A": [["Ru", 2.59]], "Ru_at_the_top": {"height_A": 0.64, "neighbours_A": {"Ru": [2.38, 2.39, 2.46, 2.66, 2.76, 2.88, 2.88]}, "next_atom_beyond_those_A": 3.12, "Voronoi_volume_A3": 17.1, "Bader_charge_e": 0.06}, "top_over_the_lowest_form_eV": {"r²SCAN": 2.56}}, {"hop": 4, "between_forms": ["G", "H"], "atoms_that_move_A": [["Ru", 2.67]], "Ru_at_the_top": {"height_A": 2.8, "neighbours_A": {"Ru": [2.45, 2.47, 2.52], "Cu": [2.48]}, "next_atom_beyond_those_A": 2.8, "Voronoi_volume_A3": 17.1, "Bader_charge_e": 0.04, "moment_muB": 0.48}, "top_over_its_two_ends_eV": {"r²SCAN": [1.87, 1.61]}, "top_over_the_lowest_form_eV": {"r²SCAN": 2.57}}], "lowest_route_along_[1-210]": {"hops_in_a_repeat": 5, "repeat_A": {"[1-210]": 2.7, "[10-1-4]": 0.0}, "highest_hop": 1, "migration_barrier_eV": {"r²SCAN": 1.26, "PBEsol": 1.34, "RPBE": 1.21}}, "lowest_route_along_[10-1-4]": {"hops_in_a_repeat": 16, "repeat_A": {"[1-210]": 1.35, "[10-1-4]": 8.84}, "highest_hop": 4, "migration_barrier_eV": {"r²SCAN": 2.57, "PBEsol": 2.73, "RPBE": 2.46}}}, {"defect": "Cu as an interstitial, or on a site beside an interstitial Ru atom", "not_calculated": "The learned potential put this defect's forms, and any routes that it found, over 1 eV above another's."}], "result": {"in the perfect crystal": {"carried_in_r²SCAN_by": "Cu in place of Ru, with one Ru vacancy", "activation_energy_eV": {"r²SCAN": 4.74, "PBEsol": 5.02, "RPBE": 4.43}}, "along [1-210]": {"carried_in_r²SCAN_by": "Cu in place of Ru, with one Ru vacancy", "activation_energy_eV": {"r²SCAN": 3.1, "PBEsol": 3.28, "RPBE": 2.9}}, "along [10-1-4]": {"carried_in_r²SCAN_by": "Cu in place of Ru, with one Ru vacancy", "activation_energy_eV": {"r²SCAN": 4.41, "PBEsol": 4.67, "RPBE": 4.15}}, "easiest_top_over_the_lowest_state_in_the_perfect_crystal_eV": {"r²SCAN": 2.53, "PBEsol": 2.73, "RPBE": 2.34}, "easiest_direction_less_the_perfect_crystal_eV": {"r²SCAN": -1.64, "PBEsol": -1.74, "RPBE": -1.54}, "with_the_segregation_energy_counted": {"about": "That difference plus the segregation energy is the change in the activation energy of the flux of Cu, while it's dilute and in equilibrium with the perfect crystal. A strongly bound one soon fills its sites, and then gains less.", "easiest_direction_less_the_perfect_crystal_eV": {"r²SCAN": -2.21, "PBEsol": -2.29, "RPBE": -2.1}, "agreement": "The methods agree on the sign. In r²SCAN, PBEsol and RPBE that flux has a lower activation energy along the boundary. They span 0.19 eV, or 8% of the largest."}, "log10_rates": {"about": "The common logarithm of (kT/h) exp(−E/kT), per second, with that activation energy as E. The prefactor is assumed, and entropies and correlation are left out, so it may be off by a few powers of ten.", "at_100_C": {"easiest direction": {"r²SCAN": -29.0, "PBEsol": -31.4, "RPBE": -26.3, "spread": 5.1}, "perfect crystal": {"r²SCAN": -51.1, "PBEsol": -54.9, "RPBE": -46.9, "spread": 8.0}}, "at_400_C": {"easiest direction": {"r²SCAN": -10.1, "PBEsol": -11.4, "RPBE": -8.6, "spread": 2.8}, "perfect crystal": {"r²SCAN": -22.3, "PBEsol": -24.4, "RPBE": -20.0, "spread": 4.4}}}}, "structures": {"of": "Cu in place of Ru, with one Ru vacancy, at the boundary, relaxed in r²SCAN", "cell_A": [[8.1123, 0.0, 0.0], [-4.0562, 8.8405, 0.0], [0.0, 0.0, 25.0707]], "boundary_at_z_A": 12.54, "symbols": "Ru Ru Ru Ru Ru Ru Ru Ru Ru Ru Ru Ru Ru Ru Ru Ru Ru Ru Ru Ru Ru Ru Ru Ru Ru Ru Ru Ru Ru Ru Ru Ru Ru Ru Ru Ru Ru Ru Ru Ru Ru Ru Ru Ru Ru Ru Ru Ru Ru Ru Ru Ru Ru Ru Ru Ru Ru Ru Ru Ru Ru Ru Ru Ru Ru Ru Ru Ru Ru Ru Ru Ru Ru Ru Ru Ru Ru Ru Ru Ru Ru Ru Ru Ru Ru Ru Ru Ru Ru Ru Ru Ru Ru Ru Ru Ru Ru Ru Ru Ru Ru Ru Ru Ru Ru Ru Ru Ru Ru Ru Ru Ru Ru Ru Ru Ru Ru Ru Ru Ru Ru Ru Ru Ru Ru Ru Ru Ru Ru Ru Cu", "lowest_form_A": [[1.35, 8.22, 0.0], [1.35, 1.65, 0.0], [1.35, 4.11, 1.18], [0.0, 6.35, 1.33], [0.0, 6.35, 23.74], [1.35, 4.11, 23.9], [4.06, 8.22, 0.0], [4.06, 1.65, 0.0], [4.06, 4.11, 1.18], [2.7, 6.35, 1.33], [2.7, 6.35, 23.74], [4.06, 4.11, 23.9], [6.76, 8.22, 0.0], [6.76, 1.65, 0.0], [6.76, 4.11, 1.18], [5.41, 6.35, 1.33], [5.41, 6.35, 23.74], [6.76, 4.11, 23.9], [1.35, 0.01, 2.21], [0.0, 2.25, 2.38], [-0.0, 4.72, 3.4], [1.35, 7.0, 3.53], [-0.0, 0.62, 4.5], [1.36, 2.87, 4.68], [1.35, 5.36, 5.63], [0.0, 7.62, 5.82], [1.35, 1.24, 6.75], [0.0, 3.49, 6.93], [-0.0, 5.97, 7.9], [1.35, 8.23, 8.08], [-0.0, 1.86, 9.03], [1.33, 4.13, 9.18], [1.32, 6.6, 10.18], [0.0, 8.87, 10.35], [1.3, 2.52, 11.25], [-0.0, 0.6, 12.54], [-0.0, 4.63, 13.41], [1.36, 2.47, 13.86], [-0.0, 8.84, 14.73], [1.33, 6.55, 14.86], [1.33, 4.11, 15.86], [-0.0, 1.83, 16.04], [1.35, 8.21, 17.0], [-0.0, 5.96, 17.16], [0.0, 3.48, 18.13], [1.35, 1.22, 18.32], [0.0, 7.6, 19.26], [1.35, 5.34, 19.44], [1.35, 2.86, 20.4], [-0.0, 0.6, 20.58], [1.35, 6.99, 21.54], [-0.0, 4.71, 21.67], [-0.0, 2.24, 22.7], [1.35, 0.0, 22.86], [4.05, 0.0, 2.21], [2.7, 2.25, 2.38], [2.7, 4.72, 3.4], [4.06, 7.0, 3.53], [2.7, 0.62, 4.5], [4.06, 2.87, 4.68], [4.05, 5.35, 5.63], [2.7, 7.62, 5.82], [4.05, 1.24, 6.76], [2.69, 3.51, 6.96], [2.69, 5.99, 7.9], [4.06, 8.23, 8.06], [2.7, 1.87, 9.04], [4.06, 4.13, 9.18], [4.05, 6.62, 10.16], [2.7, 8.85, 10.34], [4.05, 2.49, 11.23], [2.7, 4.75, 11.35], [2.67, 0.64, 12.54], [2.71, 7.18, 12.53], [2.72, 4.71, 13.69], [4.05, 2.47, 13.86], [2.69, 8.8, 14.73], [4.05, 6.56, 14.89], [4.06, 4.11, 15.91], [2.7, 1.84, 16.05], [4.06, 8.21, 17.0], [2.69, 5.97, 17.16], [2.7, 3.48, 18.13], [4.05, 1.22, 18.33], [2.7, 7.6, 19.25], [4.05, 5.34, 19.44], [4.06, 2.86, 20.4], [2.7, 0.6, 20.58], [4.06, 6.99, 21.54], [2.7, 4.71, 21.67], [2.7, 2.25, 22.7], [4.05, 0.0, 22.86], [6.76, 0.0, 2.21], [5.41, 2.25, 2.38], [5.41, 4.72, 3.4], [6.76, 7.0, 3.53], [5.4, 0.62, 4.5], [6.76, 2.87, 4.68], [6.76, 5.36, 5.63], [5.41, 7.61, 5.82], [6.76, 1.24, 6.75], [5.42, 3.51, 6.96], [5.42, 5.99, 7.91], [6.76, 8.23, 8.08], [5.41, 1.87, 9.04], [6.78, 4.13, 9.18], [6.79, 6.6, 10.18], [5.42, 8.85, 10.35], [6.8, 2.52, 11.25], [5.42, 4.75, 11.35], [5.44, 0.64, 12.54], [5.4, 7.18, 12.53], [5.39, 4.71, 13.69], [6.75, 2.47, 13.86], [5.42, 8.8, 14.73], [6.78, 6.55, 14.86], [6.78, 4.11, 15.86], [5.41, 1.84, 16.05], [6.76, 8.21, 17.0], [5.42, 5.97, 17.16], [5.42, 3.48, 18.13], [6.76, 1.22, 18.32], [5.41, 7.6, 19.25], [6.76, 5.34, 19.44], [6.76, 2.86, 20.4], [5.41, 0.61, 20.58], [6.76, 6.99, 21.54], [5.41, 4.71, 21.67], [5.41, 2.25, 22.7], [6.76, 0.0, 22.86], [-0.0, 7.14, 12.51]], "top_of_the_easiest_route_A": [[1.35, 8.22, 0.0], [1.35, 1.65, 0.0], [1.35, 4.11, 1.18], [0.0, 6.35, 1.33], [0.0, 6.35, 23.74], [1.35, 4.11, 23.9], [4.06, 8.22, 0.0], [4.06, 1.65, 0.0], [4.06, 4.11, 1.18], [2.7, 6.35, 1.33], [2.7, 6.35, 23.74], [4.06, 4.11, 23.9], [6.76, 8.22, 0.0], [6.76, 1.65, 0.0], [6.76, 4.11, 1.18], [5.41, 6.35, 1.33], [5.41, 6.35, 23.74], [6.76, 4.11, 23.9], [1.35, 0.0, 2.21], [-0.0, 2.25, 2.38], [-0.01, 4.72, 3.4], [1.35, 7.0, 3.53], [-0.01, 0.62, 4.49], [1.34, 2.87, 4.68], [1.34, 5.36, 5.62], [-0.02, 7.61, 5.81], [1.33, 1.23, 6.74], [-0.01, 3.5, 6.94], [-0.02, 5.98, 7.9], [1.34, 8.26, 8.03], [-0.03, 1.85, 9.02], [1.33, 4.13, 9.16], [1.3, 6.68, 10.14], [-0.03, 8.86, 10.35], [1.29, 2.42, 11.2], [0.01, 0.6, 12.53], [0.04, 7.12, 12.52], [1.34, 2.47, 13.83], [0.01, 8.79, 14.7], [1.37, 6.58, 14.86], [1.39, 4.12, 15.87], [0.02, 1.85, 16.04], [1.37, 8.21, 16.99], [0.02, 5.96, 17.17], [0.02, 3.48, 18.14], [1.36, 1.22, 18.33], [0.01, 7.6, 19.25], [1.36, 5.34, 19.44], [1.36, 2.86, 20.4], [0.01, 0.61, 20.58], [1.36, 6.99, 21.54], [0.0, 4.71, 21.67], [0.0, 2.24, 22.7], [1.36, 0.0, 22.86], [4.05, 0.0, 2.21], [2.7, 2.25, 2.38], [2.7, 4.72, 3.4], [4.05, 7.0, 3.53], [2.69, 0.62, 4.49], [4.05, 2.87, 4.68], [4.04, 5.35, 5.64], [2.69, 7.61, 5.81], [4.03, 1.24, 6.75], [2.68, 3.5, 6.95], [2.68, 5.98, 7.9], [4.04, 8.2, 8.08], [2.67, 1.86, 9.03], [4.02, 4.13, 9.19], [3.98, 6.55, 10.23], [2.68, 8.84, 10.33], [3.98, 2.52, 11.24], [1.64, 4.8, 11.65], [2.68, 0.62, 12.53], [2.7, 7.2, 12.56], [2.82, 4.7, 13.66], [4.07, 2.46, 13.87], [2.71, 8.82, 14.73], [4.07, 6.59, 14.89], [4.09, 4.11, 15.92], [2.72, 1.84, 16.03], [4.07, 8.22, 17.0], [2.72, 5.97, 17.18], [2.71, 3.49, 18.11], [4.07, 1.22, 18.32], [2.71, 7.6, 19.25], [4.07, 5.34, 19.44], [4.07, 2.86, 20.4], [2.71, 0.61, 20.58], [4.06, 6.99, 21.54], [2.71, 4.71, 21.67], [2.71, 2.25, 22.69], [4.06, 0.0, 22.86], [6.75, 0.0, 2.21], [5.4, 2.25, 2.38], [5.4, 4.72, 3.4], [6.75, 7.0, 3.53], [5.4, 0.62, 4.49], [6.75, 2.87, 4.67], [6.74, 5.35, 5.63], [5.4, 7.61, 5.82], [6.75, 1.24, 6.74], [5.39, 3.51, 6.98], [5.39, 5.98, 7.9], [6.75, 8.22, 8.07], [5.38, 1.86, 9.05], [6.76, 4.14, 9.19], [6.78, 6.58, 10.21], [5.38, 8.75, 10.33], [6.78, 2.49, 11.22], [5.42, 4.73, 11.34], [5.4, 0.63, 12.53], [5.42, 7.18, 12.52], [5.41, 4.7, 13.69], [6.78, 2.45, 13.86], [5.42, 8.82, 14.73], [6.78, 6.58, 14.87], [6.79, 4.12, 15.9], [5.43, 1.84, 16.05], [6.77, 8.21, 17.0], [5.43, 5.97, 17.18], [5.44, 3.49, 18.12], [6.77, 1.22, 18.33], [5.42, 7.6, 19.25], [6.77, 5.34, 19.44], [6.77, 2.86, 20.4], [5.42, 0.61, 20.58], [6.76, 6.99, 21.54], [5.41, 4.71, 21.67], [5.41, 2.25, 22.69], [6.76, 0.0, 22.86], [-0.04, 4.68, 13.58]]}, "run_times": ["search for forms and paths on the learned potential PET-MAD, 16 runs (95 to 132 atoms): 2 to 3,589 s each on 8 vCPUs (AMD EPYC, Intel Xeon).", "search for forms and paths on the learned potential PET-MAD, 2 runs (131 to 133 atoms): 1,244 to 9,250 s each on 16 vCPUs (AMD EPYC).", "r²SCAN relaxations of forms, paths and saddles in the DFT code, 59 runs (95 to 132 atoms): 133 to 1,928 s each on 8 vCPUs (AMD EPYC, AMD EPYC 9755, Intel Xeon 6975P-C).", "r²SCAN single point, with a search for lower electronic states, in the DFT code, 13 runs (131 to 132 atoms): 48 to 91 s each on one H100.", "PBEsol stresses of the perfect crystal, for its lattice, in the DFT code (2 atoms): 13 s on 16 vCPUs (AMD EPYC).", "PBEsol single point, with a search for lower electronic states, in the DFT code, 6 runs (131 to 132 atoms): 24 to 40 s each on one H100.", "RPBE stresses of the perfect crystal, for its lattice, in the DFT code (2 atoms): 13 s on 16 vCPUs (AMD EPYC).", "RPBE single point, with a search for lower electronic states, in the DFT code, 6 runs (131 to 132 atoms): 23 to 33 s each on one H100.", "r²SCAN single point, with a search for lower electronic states, in the DFT code (132 atoms): 42 s on one H200.", "PBEsol single point, with a search for lower electronic states, in the DFT code (132 atoms): 19 s on one H200.", "RPBE single point, with a search for lower electronic states, in the DFT code (132 atoms): 22 s on one H200.", "r²SCAN single point, with a search for lower electronic states, in the DFT code, 6 runs (95 to 96 atoms): 554 to 676 s each on 8 vCPUs (AMD EPYC).", "PBEsol single point, with a search for lower electronic states, in the DFT code, 5 runs (95 to 96 atoms): 238 to 297 s each on 8 vCPUs (AMD EPYC).", "RPBE single point, with a search for lower electronic states, in the DFT code, 5 runs (95 to 96 atoms): 251 to 352 s each on 8 vCPUs (AMD EPYC)."]}